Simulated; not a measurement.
{"series": "Thermal ALD from Ru(EtCp)(dmpd) and H2O", "what_changes": "the film or its face", "about": "These values are gathered from the members' own records, and the series may have further members that aren't given here. A pair of members is compared in the methods that have both. The methods disagree on it if two put it in opposite orders, each by more than any stated margin, and it's otherwise too close to tell if one is within that margin. Signs are counted likewise. A percentage is null where the mean size is within the margin. Agreement between methods doesn't show that they're right.", "quantities": [{"quantity": "the lowest temperature at which the film grows, limited or not, in K", "methods_and_checks": ["Our own mean-field simulations of thermal ALD on one face of the film, every 25 °C from 50 to 650 °C, with rate constants from plane-wave DFT: rev-vdW-DF2's structures and vibrations, and each functional's single points. Doses are 10 Pa of the precursor for 2 s and 100 Pa of each co-reactant for 10 s. optB88-vdW is close kin to rev-vdW-DF2, and RPBE has no dispersion, which can give a molecule a false barrier to landing. The model has only the film's own surface and buries free carbon only where a quantity says so, so it can miss the decomposition that ends a real window. It assumes that by-products never return, so that an uphill cycle can run, that a dose of Si or B limits itself, and that just one layer of a compound film can react in a cycle, and mixes freely. It also assumes that H and a co-reactant's own species don't crowd the precursor's, though in DFT's layers they do. Many windows rest on that, so a note gives rev-vdW-DF2's value with shared crowding where it differs. Each cycle has its own list of steps, whose choice can change a carbon-bearing precursor's growth hundreds of times, and decide whether there is any. A full layer can jam, since a step's products need their whole size in it, which can give a false lack of growth. Growth can be very sensitive to those sizes: making one residue 7% smaller cut one cycle's a hundredfold, and giving fragments that differ only in H their own sizes, in place of one, moved some onsets by over 200 K, in several functionals alike. Growth counts as the film's where it's near its composition, the precursor doesn't go on depositing with its residues, and no one foreign solid stays favoured, with over one atom a nm² of its foreign elements on the face, through all the doses (in unlimited growth, the precursor's) of the last cycle, or of most of the last ones where they swing. One usually is after some dose, so a real film may be impure. Growth doesn't count as self-limited where a longer dose of the precursor, or of a co-reactant with Al or Zn, was found to raise the deposit steeply, to several layers. All four functionals put every checked deposition from a halide, a carbonyl or RuO4 too far uphill, by about half of its enthalpy's mean size, so a lack of growth, or etching, may be false even where they agree. This model missed our pass mark against published processes (70% of each outcome right, and temperatures within 50 K, better than guessing their median and 75% in order). So did an earlier version, whose cases guided its changes. It ran at its own doses, on flat faces, and is fitted to no case, but wasn't built blind to any. Growth counted, self-limited or not, at any temperature that the paper tried, unless one foreign solid stayed favoured. The figures are rev-vdW-DF2's. Its new cases are too few for a pass. Of 6 processes that grew the metal, it grew it in 3, but all of those are just old cases with one more dose. In 6 that grew an oxide or a nitride, it grew no metal, but nothing else either. For 7 precursors, its temperatures of decomposition were a mean 219 K from the published ones (42% of the absolute temperature; +162 K with its sign), or 120 K (23%; +40 K) if their carbon can become graphite, against 85 K for guessing their median. Many of the published ones are only upper bounds, and one is disputed. On the old cases, which are no test of the changes, it grew the metal in 19 of the 24 that did (RPBE in 4, and rev-vdW-DF2 in 2 if every adsorbate crowds every other), and wrongly in 3 of the 11 that didn't. It was off by 78 K (16%; +58 K) in 18 lowest reported temperatures of growth, against 47 K for guessing, and by 267 K (50%; +255 K) in 8 of decomposition, or 126 K (24%; +37 K) with graphite, against 86 K. Temperatures outside 50 to 650 °C count as those ends, and without graphite 9 of the 15 precursors didn't decompose below 650 °C. Most of the processes that grew the metal burn the ligands of Ru, Rh or Ir, and none confirms the model's growth from a chloride, or of a silicide or an aluminide. The model also missed our pass mark on published processes for Co, Cu, Ni, Pt, W and four nitrides, with no silicide or aluminide among them. They were listed beforehand, but the model was then changed after runs on closely related cycles, and a few weren't calculated. In rev-vdW-DF2 it grew the metal in 13 of 15 that did (7 if every adsorbate crowds every other, and 4 in RPBE), though two of those were only a Cu precursor's own decomposition. The count stayed at 13 until more of nitrogen's steps were added, which made it 14, but that came after these results had been seen, so the gain is no test. It grew the metal in just 2 of 12 more that had been set aside as poorer tests. It grew a conducting nitride in 2 of 10 that did, and only from 450 °C. Of 28 that gave an oxide, another nitride or nothing, it wrongly grew the conductor in 11 (4 with that crowding), and nothing in 14. With O₂ or O₃ as the only co-reactant, all 12 processes of Co, Cu, Ni and W really gave oxides, but it gave the metal in 7. It was off by a mean 122 K (23% of the absolute temperature; +89 K with its sign) in 11 lowest reported temperatures of growth, most of all on the nitrides, against 79 K for guessing their median. In 11 temperatures of decomposition, many only bounds and none on Cu or Ni, it was off by 264 K (51%; +264 K), or 135 K (26%; +84 K) with graphite, against 66 K. Those figures count as 650 °C the 2 that didn't grow below that, and the 7 that didn't decompose (1 with graphite)."], "members": [{"member": "Ru(0001)", "note": "None up to 923 K in RPBE. With shared crowding, none. The cycles already deposit from 573 K in rev-vdW-DF2 (solid C), 598 K in r²SCAN+rVV10 (solid C) and 573 K in optB88-vdW (solid C), and only the favouring of that solid keeps this from counting. How much of it would form wasn't calculated. At 375 °C rev-vdW-DF2 favours solid C after Ru(EtCp)(dmpd), by 0.74 eV an atom; and RuO2 after H2O, by 0.20 eV an atom. The model keeps such atoms on top, for another dose to remove, so a real film may be less pure, or that solid. The precursor's carbon has no sink in the model's main runs, so any that stays shuts the face, and limits the growth by assumption. A lack of deposition by the precursor alone, or a window's upper end, is therefore no sign that it's stable. In the other limit, if its carbon can also become graphite with no barrier, which may be too easy, the precursor alone first goes on depositing at 250 °C in rev-vdW-DF2. Only bare C atoms and chains become graphite, so any other fragments can jam the face, and delay that by over 100 K. At 300 to 325 °C in rev-vdW-DF2; 300 to 350 °C in r²SCAN+rVV10; 300 °C in optB88-vdW the cycles don't settle, but swing, and their mean is given. Such swings need the model's uniform layer, and may not be real.", "rev-vdW-DF2": 623.0, "r²SCAN+rVV10": 623.0, "optB88-vdW": 598.0}, {"member": "Ru(10-11)", "note": "None up to 923 K in RPBE. With shared crowding, none. At 325 °C rev-vdW-DF2 favours solid C after Ru(EtCp)(dmpd), by 0.43 eV an atom; and RuO2 after H2O, by 0.10 eV an atom. The model keeps such atoms on top, for another dose to remove, so a real film may be less pure, or that solid. The precursor's carbon has no sink in the model's main runs, so any that stays shuts the face, and limits the growth by assumption. A lack of deposition by the precursor alone, or a window's upper end, is therefore no sign that it's stable. In the other limit, if its carbon can also become graphite with no barrier, which may be too easy, the precursor alone first goes on depositing at 300 °C in rev-vdW-DF2. Only bare C atoms and chains become graphite, so any other fragments can jam the face, and delay that by over 100 K.", "rev-vdW-DF2": 523.0, "r²SCAN+rVV10": 573.0, "optB88-vdW": 498.0}, {"member": "Ru(10-15)", "note": "With shared crowding, 648 K. At 325 °C rev-vdW-DF2 favours solid C after Ru(EtCp)(dmpd), by 0.04 eV an atom; and RuO2 after H2O, by 0.15 eV an atom. The model keeps such atoms on top, for another dose to remove, so a real film may be less pure, or that solid. In the model all sites are alike, and each fragment and top has the best place that was found, so on this face every site can act as the step's edge, and the terraces have no paths of their own. As the precursor lands, a ligand already lets go of much of its hold on the metal, so its binding includes that, and its first barriers aren't those of the whole molecule. Whether a search finds such a form is partly chance, and can make similar precursors' binding differ by over 2 eV. The precursor's carbon has no sink in the model's main runs, so any that stays shuts the face, and limits the growth by assumption. A lack of deposition by the precursor alone, or a window's upper end, is therefore no sign that it's stable. In the other limit, if its carbon can also become graphite with no barrier, which may be too easy, the precursor alone first goes on depositing at 275 °C in rev-vdW-DF2. Only bare C atoms and chains become graphite, so any other fragments can jam the face, and delay that by over 100 K.", "rev-vdW-DF2": 498.0, "r²SCAN+rVV10": 548.0, "optB88-vdW": 498.0, "RPBE": 598.0}], "agreement": {"margin": 25.0, "all methods but RPBE": {"on_each_member's_sign": {"agree": 3, "disagree": 0}, "on_each_pair's_order": {"agree": 2, "disagree": 0, "too_close_to_tell": 1}}, "all methods": {"on_each_member's_sign": {"agree": 3, "disagree": 0}, "on_each_pair's_order": {"agree": 2, "disagree": 0, "too_close_to_tell": 1}}, "r²SCAN+rVV10 against rev-vdW-DF2": {"on_each_member's_sign": {"agree": 3, "disagree": 0}, "on_each_pair's_order": {"agree": 2, "disagree": 0, "too_close_to_tell": 1}, "mean_difference": 33.3, "mean_absolute_difference_as_percent_of_the_mean_size": 6.1, "mean_absolute_difference_in_changes_between_members_as_percent_of_their_mean_size": 40.0}, "optB88-vdW against rev-vdW-DF2": {"on_each_member's_sign": {"agree": 3, "disagree": 0}, "on_each_pair's_order": {"agree": 2, "disagree": 0, "too_close_to_tell": 1}, "mean_difference": -16.7, "mean_absolute_difference_as_percent_of_the_mean_size": 3.0, "mean_absolute_difference_in_changes_between_members_as_percent_of_their_mean_size": 20.0}}}, {"quantity": "the lowest temperature at which one dose of the precursor by itself leaves a C atom a nm² in broken ligands, in K", "methods_and_checks": ["Our own mean-field simulations of thermal ALD on one face of the film, every 25 °C from 50 to 650 °C, with rate constants from plane-wave DFT: rev-vdW-DF2's structures and vibrations, and each functional's single points. Doses are 10 Pa of the precursor for 2 s and 100 Pa of each co-reactant for 10 s. optB88-vdW is close kin to rev-vdW-DF2, and RPBE has no dispersion, which can give a molecule a false barrier to landing. The model has only the film's own surface and buries free carbon only where a quantity says so, so it can miss the decomposition that ends a real window. It assumes that by-products never return, so that an uphill cycle can run, that a dose of Si or B limits itself, and that just one layer of a compound film can react in a cycle, and mixes freely. It also assumes that H and a co-reactant's own species don't crowd the precursor's, though in DFT's layers they do. Many windows rest on that, so a note gives rev-vdW-DF2's value with shared crowding where it differs. Each cycle has its own list of steps, whose choice can change a carbon-bearing precursor's growth hundreds of times, and decide whether there is any. A full layer can jam, since a step's products need their whole size in it, which can give a false lack of growth. Growth can be very sensitive to those sizes: making one residue 7% smaller cut one cycle's a hundredfold, and giving fragments that differ only in H their own sizes, in place of one, moved some onsets by over 200 K, in several functionals alike. Growth counts as the film's where it's near its composition, the precursor doesn't go on depositing with its residues, and no one foreign solid stays favoured, with over one atom a nm² of its foreign elements on the face, through all the doses (in unlimited growth, the precursor's) of the last cycle, or of most of the last ones where they swing. One usually is after some dose, so a real film may be impure. Growth doesn't count as self-limited where a longer dose of the precursor, or of a co-reactant with Al or Zn, was found to raise the deposit steeply, to several layers. All four functionals put every checked deposition from a halide, a carbonyl or RuO4 too far uphill, by about half of its enthalpy's mean size, so a lack of growth, or etching, may be false even where they agree. This model missed our pass mark against published processes (70% of each outcome right, and temperatures within 50 K, better than guessing their median and 75% in order). So did an earlier version, whose cases guided its changes. It ran at its own doses, on flat faces, and is fitted to no case, but wasn't built blind to any. Growth counted, self-limited or not, at any temperature that the paper tried, unless one foreign solid stayed favoured. The figures are rev-vdW-DF2's. Its new cases are too few for a pass. Of 6 processes that grew the metal, it grew it in 3, but all of those are just old cases with one more dose. In 6 that grew an oxide or a nitride, it grew no metal, but nothing else either. For 7 precursors, its temperatures of decomposition were a mean 219 K from the published ones (42% of the absolute temperature; +162 K with its sign), or 120 K (23%; +40 K) if their carbon can become graphite, against 85 K for guessing their median. Many of the published ones are only upper bounds, and one is disputed. On the old cases, which are no test of the changes, it grew the metal in 19 of the 24 that did (RPBE in 4, and rev-vdW-DF2 in 2 if every adsorbate crowds every other), and wrongly in 3 of the 11 that didn't. It was off by 78 K (16%; +58 K) in 18 lowest reported temperatures of growth, against 47 K for guessing, and by 267 K (50%; +255 K) in 8 of decomposition, or 126 K (24%; +37 K) with graphite, against 86 K. Temperatures outside 50 to 650 °C count as those ends, and without graphite 9 of the 15 precursors didn't decompose below 650 °C. Most of the processes that grew the metal burn the ligands of Ru, Rh or Ir, and none confirms the model's growth from a chloride, or of a silicide or an aluminide. The model also missed our pass mark on published processes for Co, Cu, Ni, Pt, W and four nitrides, with no silicide or aluminide among them. They were listed beforehand, but the model was then changed after runs on closely related cycles, and a few weren't calculated. In rev-vdW-DF2 it grew the metal in 13 of 15 that did (7 if every adsorbate crowds every other, and 4 in RPBE), though two of those were only a Cu precursor's own decomposition. The count stayed at 13 until more of nitrogen's steps were added, which made it 14, but that came after these results had been seen, so the gain is no test. It grew the metal in just 2 of 12 more that had been set aside as poorer tests. It grew a conducting nitride in 2 of 10 that did, and only from 450 °C. Of 28 that gave an oxide, another nitride or nothing, it wrongly grew the conductor in 11 (4 with that crowding), and nothing in 14. With O₂ or O₃ as the only co-reactant, all 12 processes of Co, Cu, Ni and W really gave oxides, but it gave the metal in 7. It was off by a mean 122 K (23% of the absolute temperature; +89 K with its sign) in 11 lowest reported temperatures of growth, most of all on the nitrides, against 79 K for guessing their median. In 11 temperatures of decomposition, many only bounds and none on Cu or Ni, it was off by 264 K (51%; +264 K), or 135 K (26%; +84 K) with graphite, against 66 K. Those figures count as 650 °C the 2 that didn't grow below that, and the 7 that didn't decompose (1 with graphite)."], "members": [{"member": "Ru(0001)", "note": "None up to 923 K in RPBE. Perhaps lower in rev-vdW-DF2, r²SCAN+rVV10 and optB88-vdW. The precursor's carbon has no sink in the model's main runs, so any that stays shuts the face, and limits the growth by assumption. A lack of deposition by the precursor alone, or a window's upper end, is therefore no sign that it's stable. In the other limit, if its carbon can also become graphite with no barrier, which may be too easy, the precursor alone first goes on depositing at 250 °C in rev-vdW-DF2. Only bare C atoms and chains become graphite, so any other fragments can jam the face, and delay that by over 100 K.", "rev-vdW-DF2": 323.0, "r²SCAN+rVV10": 323.0, "optB88-vdW": 323.0}, {"member": "Ru(10-11)", "note": "None up to 923 K in RPBE. Perhaps lower in rev-vdW-DF2, r²SCAN+rVV10 and optB88-vdW. The precursor's carbon has no sink in the model's main runs, so any that stays shuts the face, and limits the growth by assumption. A lack of deposition by the precursor alone, or a window's upper end, is therefore no sign that it's stable. In the other limit, if its carbon can also become graphite with no barrier, which may be too easy, the precursor alone first goes on depositing at 300 °C in rev-vdW-DF2. Only bare C atoms and chains become graphite, so any other fragments can jam the face, and delay that by over 100 K.", "rev-vdW-DF2": 323.0, "r²SCAN+rVV10": 323.0, "optB88-vdW": 323.0}, {"member": "Ru(10-15)", "note": "Perhaps lower in rev-vdW-DF2, r²SCAN+rVV10, optB88-vdW and RPBE. In the model all sites are alike, and each fragment and top has the best place that was found, so on this face every site can act as the step's edge, and the terraces have no paths of their own. As the precursor lands, a ligand already lets go of much of its hold on the metal, so its binding includes that, and its first barriers aren't those of the whole molecule. Whether a search finds such a form is partly chance, and can make similar precursors' binding differ by over 2 eV. The precursor's carbon has no sink in the model's main runs, so any that stays shuts the face, and limits the growth by assumption. A lack of deposition by the precursor alone, or a window's upper end, is therefore no sign that it's stable. In the other limit, if its carbon can also become graphite with no barrier, which may be too easy, the precursor alone first goes on depositing at 275 °C in rev-vdW-DF2. Only bare C atoms and chains become graphite, so any other fragments can jam the face, and delay that by over 100 K.", "rev-vdW-DF2": 323.0, "r²SCAN+rVV10": 323.0, "optB88-vdW": 323.0, "RPBE": 323.0}], "agreement": {"margin": 25.0, "all methods but RPBE": {"on_each_member's_sign": {"agree": 3, "disagree": 0}, "on_each_pair's_order": {"agree": 0, "disagree": 0, "too_close_to_tell": 3}}, "all methods": {"on_each_member's_sign": {"agree": 3, "disagree": 0}, "on_each_pair's_order": {"agree": 0, "disagree": 0, "too_close_to_tell": 3}}, "r²SCAN+rVV10 against rev-vdW-DF2": {"on_each_member's_sign": {"agree": 3, "disagree": 0}, "on_each_pair's_order": {"agree": 0, "disagree": 0, "too_close_to_tell": 3}, "mean_difference": 0.0, "mean_absolute_difference_as_percent_of_the_mean_size": 0.0, "mean_absolute_difference_in_changes_between_members_as_percent_of_their_mean_size": null}, "optB88-vdW against rev-vdW-DF2": {"on_each_member's_sign": {"agree": 3, "disagree": 0}, "on_each_pair's_order": {"agree": 0, "disagree": 0, "too_close_to_tell": 3}, "mean_difference": 0.0, "mean_absolute_difference_as_percent_of_the_mean_size": 0.0, "mean_absolute_difference_in_changes_between_members_as_percent_of_their_mean_size": null}}}, {"quantity": "the lowest temperature at which the precursor by itself goes on depositing if its carbon can also become graphite with no barrier, in K", "methods_and_checks": ["Our own mean-field simulations of thermal ALD on one face of the film, every 25 °C from 50 to 650 °C, with rate constants from plane-wave DFT: rev-vdW-DF2's structures and vibrations, and each functional's single points. Doses are 10 Pa of the precursor for 2 s and 100 Pa of each co-reactant for 10 s. optB88-vdW is close kin to rev-vdW-DF2, and RPBE has no dispersion, which can give a molecule a false barrier to landing. The model has only the film's own surface and buries free carbon only where a quantity says so, so it can miss the decomposition that ends a real window. It assumes that by-products never return, so that an uphill cycle can run, that a dose of Si or B limits itself, and that just one layer of a compound film can react in a cycle, and mixes freely. It also assumes that H and a co-reactant's own species don't crowd the precursor's, though in DFT's layers they do. Many windows rest on that, so a note gives rev-vdW-DF2's value with shared crowding where it differs. Each cycle has its own list of steps, whose choice can change a carbon-bearing precursor's growth hundreds of times, and decide whether there is any. A full layer can jam, since a step's products need their whole size in it, which can give a false lack of growth. Growth can be very sensitive to those sizes: making one residue 7% smaller cut one cycle's a hundredfold, and giving fragments that differ only in H their own sizes, in place of one, moved some onsets by over 200 K, in several functionals alike. Growth counts as the film's where it's near its composition, the precursor doesn't go on depositing with its residues, and no one foreign solid stays favoured, with over one atom a nm² of its foreign elements on the face, through all the doses (in unlimited growth, the precursor's) of the last cycle, or of most of the last ones where they swing. One usually is after some dose, so a real film may be impure. Growth doesn't count as self-limited where a longer dose of the precursor, or of a co-reactant with Al or Zn, was found to raise the deposit steeply, to several layers. All four functionals put every checked deposition from a halide, a carbonyl or RuO4 too far uphill, by about half of its enthalpy's mean size, so a lack of growth, or etching, may be false even where they agree. This model missed our pass mark against published processes (70% of each outcome right, and temperatures within 50 K, better than guessing their median and 75% in order). So did an earlier version, whose cases guided its changes. It ran at its own doses, on flat faces, and is fitted to no case, but wasn't built blind to any. Growth counted, self-limited or not, at any temperature that the paper tried, unless one foreign solid stayed favoured. The figures are rev-vdW-DF2's. Its new cases are too few for a pass. Of 6 processes that grew the metal, it grew it in 3, but all of those are just old cases with one more dose. In 6 that grew an oxide or a nitride, it grew no metal, but nothing else either. For 7 precursors, its temperatures of decomposition were a mean 219 K from the published ones (42% of the absolute temperature; +162 K with its sign), or 120 K (23%; +40 K) if their carbon can become graphite, against 85 K for guessing their median. Many of the published ones are only upper bounds, and one is disputed. On the old cases, which are no test of the changes, it grew the metal in 19 of the 24 that did (RPBE in 4, and rev-vdW-DF2 in 2 if every adsorbate crowds every other), and wrongly in 3 of the 11 that didn't. It was off by 78 K (16%; +58 K) in 18 lowest reported temperatures of growth, against 47 K for guessing, and by 267 K (50%; +255 K) in 8 of decomposition, or 126 K (24%; +37 K) with graphite, against 86 K. Temperatures outside 50 to 650 °C count as those ends, and without graphite 9 of the 15 precursors didn't decompose below 650 °C. Most of the processes that grew the metal burn the ligands of Ru, Rh or Ir, and none confirms the model's growth from a chloride, or of a silicide or an aluminide. The model also missed our pass mark on published processes for Co, Cu, Ni, Pt, W and four nitrides, with no silicide or aluminide among them. They were listed beforehand, but the model was then changed after runs on closely related cycles, and a few weren't calculated. In rev-vdW-DF2 it grew the metal in 13 of 15 that did (7 if every adsorbate crowds every other, and 4 in RPBE), though two of those were only a Cu precursor's own decomposition. The count stayed at 13 until more of nitrogen's steps were added, which made it 14, but that came after these results had been seen, so the gain is no test. It grew the metal in just 2 of 12 more that had been set aside as poorer tests. It grew a conducting nitride in 2 of 10 that did, and only from 450 °C. Of 28 that gave an oxide, another nitride or nothing, it wrongly grew the conductor in 11 (4 with that crowding), and nothing in 14. With O₂ or O₃ as the only co-reactant, all 12 processes of Co, Cu, Ni and W really gave oxides, but it gave the metal in 7. It was off by a mean 122 K (23% of the absolute temperature; +89 K with its sign) in 11 lowest reported temperatures of growth, most of all on the nitrides, against 79 K for guessing their median. In 11 temperatures of decomposition, many only bounds and none on Cu or Ni, it was off by 264 K (51%; +264 K), or 135 K (26%; +84 K) with graphite, against 66 K. Those figures count as 650 °C the 2 that didn't grow below that, and the 7 that didn't decompose (1 with graphite)."], "members": [{"member": "Ru(0001)", "note": "No temperature can be given in RPBE. The precursor's carbon has no sink in the model's main runs, so any that stays shuts the face, and limits the growth by assumption. A lack of deposition by the precursor alone, or a window's upper end, is therefore no sign that it's stable. In the other limit, if its carbon can also become graphite with no barrier, which may be too easy, the precursor alone first goes on depositing at 250 °C in rev-vdW-DF2. Only bare C atoms and chains become graphite, so any other fragments can jam the face, and delay that by over 100 K.", "rev-vdW-DF2": 523.0, "r²SCAN+rVV10": 548.0, "optB88-vdW": 523.0}, {"member": "Ru(10-11)", "note": "No temperature can be given in RPBE. The precursor's carbon has no sink in the model's main runs, so any that stays shuts the face, and limits the growth by assumption. A lack of deposition by the precursor alone, or a window's upper end, is therefore no sign that it's stable. In the other limit, if its carbon can also become graphite with no barrier, which may be too easy, the precursor alone first goes on depositing at 300 °C in rev-vdW-DF2. Only bare C atoms and chains become graphite, so any other fragments can jam the face, and delay that by over 100 K.", "rev-vdW-DF2": 573.0, "r²SCAN+rVV10": 623.0, "optB88-vdW": 573.0}, {"member": "Ru(10-15)", "note": "In the model all sites are alike, and each fragment and top has the best place that was found, so on this face every site can act as the step's edge, and the terraces have no paths of their own. As the precursor lands, a ligand already lets go of much of its hold on the metal, so its binding includes that, and its first barriers aren't those of the whole molecule. Whether a search finds such a form is partly chance, and can make similar precursors' binding differ by over 2 eV. The precursor's carbon has no sink in the model's main runs, so any that stays shuts the face, and limits the growth by assumption. A lack of deposition by the precursor alone, or a window's upper end, is therefore no sign that it's stable. In the other limit, if its carbon can also become graphite with no barrier, which may be too easy, the precursor alone first goes on depositing at 275 °C in rev-vdW-DF2. Only bare C atoms and chains become graphite, so any other fragments can jam the face, and delay that by over 100 K.", "rev-vdW-DF2": 548.0, "r²SCAN+rVV10": 598.0, "optB88-vdW": 573.0, "RPBE": 548.0}], "agreement": {"margin": 25.0, "all methods but RPBE": {"on_each_member's_sign": {"agree": 3, "disagree": 0}, "on_each_pair's_order": {"agree": 1, "disagree": 0, "too_close_to_tell": 2}}, "all methods": {"on_each_member's_sign": {"agree": 3, "disagree": 0}, "on_each_pair's_order": {"agree": 1, "disagree": 0, "too_close_to_tell": 2}}, "r²SCAN+rVV10 against rev-vdW-DF2": {"on_each_member's_sign": {"agree": 3, "disagree": 0}, "on_each_pair's_order": {"agree": 1, "disagree": 0, "too_close_to_tell": 2}, "mean_difference": 41.7, "mean_absolute_difference_as_percent_of_the_mean_size": 7.6, "mean_absolute_difference_in_changes_between_members_as_percent_of_their_mean_size": 50.0}, "optB88-vdW against rev-vdW-DF2": {"on_each_member's_sign": {"agree": 3, "disagree": 0}, "on_each_pair's_order": {"agree": 1, "disagree": 0, "too_close_to_tell": 2}, "mean_difference": 8.33, "mean_absolute_difference_as_percent_of_the_mean_size": 1.5, "mean_absolute_difference_in_changes_between_members_as_percent_of_their_mean_size": 50.0}}}, {"quantity": "the width of the film's window of self-limited growth up to 400 °C, in K (25 for each temperature in it)", "methods_and_checks": ["Our own mean-field simulations of thermal ALD on one face of the film, every 25 °C from 50 to 650 °C, with rate constants from plane-wave DFT: rev-vdW-DF2's structures and vibrations, and each functional's single points. Doses are 10 Pa of the precursor for 2 s and 100 Pa of each co-reactant for 10 s. optB88-vdW is close kin to rev-vdW-DF2, and RPBE has no dispersion, which can give a molecule a false barrier to landing. The model has only the film's own surface and buries free carbon only where a quantity says so, so it can miss the decomposition that ends a real window. It assumes that by-products never return, so that an uphill cycle can run, that a dose of Si or B limits itself, and that just one layer of a compound film can react in a cycle, and mixes freely. It also assumes that H and a co-reactant's own species don't crowd the precursor's, though in DFT's layers they do. Many windows rest on that, so a note gives rev-vdW-DF2's value with shared crowding where it differs. Each cycle has its own list of steps, whose choice can change a carbon-bearing precursor's growth hundreds of times, and decide whether there is any. A full layer can jam, since a step's products need their whole size in it, which can give a false lack of growth. Growth can be very sensitive to those sizes: making one residue 7% smaller cut one cycle's a hundredfold, and giving fragments that differ only in H their own sizes, in place of one, moved some onsets by over 200 K, in several functionals alike. Growth counts as the film's where it's near its composition, the precursor doesn't go on depositing with its residues, and no one foreign solid stays favoured, with over one atom a nm² of its foreign elements on the face, through all the doses (in unlimited growth, the precursor's) of the last cycle, or of most of the last ones where they swing. One usually is after some dose, so a real film may be impure. Growth doesn't count as self-limited where a longer dose of the precursor, or of a co-reactant with Al or Zn, was found to raise the deposit steeply, to several layers. All four functionals put every checked deposition from a halide, a carbonyl or RuO4 too far uphill, by about half of its enthalpy's mean size, so a lack of growth, or etching, may be false even where they agree. This model missed our pass mark against published processes (70% of each outcome right, and temperatures within 50 K, better than guessing their median and 75% in order). So did an earlier version, whose cases guided its changes. It ran at its own doses, on flat faces, and is fitted to no case, but wasn't built blind to any. Growth counted, self-limited or not, at any temperature that the paper tried, unless one foreign solid stayed favoured. The figures are rev-vdW-DF2's. Its new cases are too few for a pass. Of 6 processes that grew the metal, it grew it in 3, but all of those are just old cases with one more dose. In 6 that grew an oxide or a nitride, it grew no metal, but nothing else either. For 7 precursors, its temperatures of decomposition were a mean 219 K from the published ones (42% of the absolute temperature; +162 K with its sign), or 120 K (23%; +40 K) if their carbon can become graphite, against 85 K for guessing their median. Many of the published ones are only upper bounds, and one is disputed. On the old cases, which are no test of the changes, it grew the metal in 19 of the 24 that did (RPBE in 4, and rev-vdW-DF2 in 2 if every adsorbate crowds every other), and wrongly in 3 of the 11 that didn't. It was off by 78 K (16%; +58 K) in 18 lowest reported temperatures of growth, against 47 K for guessing, and by 267 K (50%; +255 K) in 8 of decomposition, or 126 K (24%; +37 K) with graphite, against 86 K. Temperatures outside 50 to 650 °C count as those ends, and without graphite 9 of the 15 precursors didn't decompose below 650 °C. Most of the processes that grew the metal burn the ligands of Ru, Rh or Ir, and none confirms the model's growth from a chloride, or of a silicide or an aluminide. The model also missed our pass mark on published processes for Co, Cu, Ni, Pt, W and four nitrides, with no silicide or aluminide among them. They were listed beforehand, but the model was then changed after runs on closely related cycles, and a few weren't calculated. In rev-vdW-DF2 it grew the metal in 13 of 15 that did (7 if every adsorbate crowds every other, and 4 in RPBE), though two of those were only a Cu precursor's own decomposition. The count stayed at 13 until more of nitrogen's steps were added, which made it 14, but that came after these results had been seen, so the gain is no test. It grew the metal in just 2 of 12 more that had been set aside as poorer tests. It grew a conducting nitride in 2 of 10 that did, and only from 450 °C. Of 28 that gave an oxide, another nitride or nothing, it wrongly grew the conductor in 11 (4 with that crowding), and nothing in 14. With O₂ or O₃ as the only co-reactant, all 12 processes of Co, Cu, Ni and W really gave oxides, but it gave the metal in 7. It was off by a mean 122 K (23% of the absolute temperature; +89 K with its sign) in 11 lowest reported temperatures of growth, most of all on the nitrides, against 79 K for guessing their median. In 11 temperatures of decomposition, many only bounds and none on Cu or Ni, it was off by 264 K (51%; +264 K), or 135 K (26%; +84 K) with graphite, against 66 K. Those figures count as 650 °C the 2 that didn't grow below that, and the 7 that didn't decompose (1 with graphite)."], "members": [{"member": "Ru(0001)", "note": "With shared crowding, 0 K. The precursor's own deposition leaves 0 K of rev-vdW-DF2's window if its carbon can also become graphite with no barrier. At 375 °C rev-vdW-DF2 favours solid C after Ru(EtCp)(dmpd), by 0.74 eV an atom; and RuO2 after H2O, by 0.20 eV an atom. The model keeps such atoms on top, for another dose to remove, so a real film may be less pure, or that solid. The precursor's carbon has no sink in the model's main runs, so any that stays shuts the face, and limits the growth by assumption. A lack of deposition by the precursor alone, or a window's upper end, is therefore no sign that it's stable. In the other limit, if its carbon can also become graphite with no barrier, which may be too easy, the precursor alone first goes on depositing at 250 °C in rev-vdW-DF2. Only bare C atoms and chains become graphite, so any other fragments can jam the face, and delay that by over 100 K. At 300 to 325 °C in rev-vdW-DF2; 300 to 350 °C in r²SCAN+rVV10; 300 °C in optB88-vdW the cycles don't settle, but swing, and their mean is given. Such swings need the model's uniform layer, and may not be real.", "rev-vdW-DF2": 75.0, "r²SCAN+rVV10": 75.0, "optB88-vdW": 100.0, "RPBE": 0.0}, {"member": "Ru(10-11)", "note": "With shared crowding, 0 K. The precursor's own deposition leaves 50 K of rev-vdW-DF2's window if its carbon can also become graphite with no barrier. At 325 °C rev-vdW-DF2 favours solid C after Ru(EtCp)(dmpd), by 0.43 eV an atom; and RuO2 after H2O, by 0.10 eV an atom. The model keeps such atoms on top, for another dose to remove, so a real film may be less pure, or that solid. The precursor's carbon has no sink in the model's main runs, so any that stays shuts the face, and limits the growth by assumption. A lack of deposition by the precursor alone, or a window's upper end, is therefore no sign that it's stable. In the other limit, if its carbon can also become graphite with no barrier, which may be too easy, the precursor alone first goes on depositing at 300 °C in rev-vdW-DF2. Only bare C atoms and chains become graphite, so any other fragments can jam the face, and delay that by over 100 K.", "rev-vdW-DF2": 175.0, "r²SCAN+rVV10": 125.0, "optB88-vdW": 200.0, "RPBE": 0.0}, {"member": "Ru(10-15)", "note": "With shared crowding, 50 K. The precursor's own deposition leaves 75 K of rev-vdW-DF2's window if its carbon can also become graphite with no barrier. At 325 °C rev-vdW-DF2 favours solid C after Ru(EtCp)(dmpd), by 0.04 eV an atom; and RuO2 after H2O, by 0.15 eV an atom. The model keeps such atoms on top, for another dose to remove, so a real film may be less pure, or that solid. In the model all sites are alike, and each fragment and top has the best place that was found, so on this face every site can act as the step's edge, and the terraces have no paths of their own. As the precursor lands, a ligand already lets go of much of its hold on the metal, so its binding includes that, and its first barriers aren't those of the whole molecule. Whether a search finds such a form is partly chance, and can make similar precursors' binding differ by over 2 eV. The precursor's carbon has no sink in the model's main runs, so any that stays shuts the face, and limits the growth by assumption. A lack of deposition by the precursor alone, or a window's upper end, is therefore no sign that it's stable. In the other limit, if its carbon can also become graphite with no barrier, which may be too easy, the precursor alone first goes on depositing at 275 °C in rev-vdW-DF2. Only bare C atoms and chains become graphite, so any other fragments can jam the face, and delay that by over 100 K.", "rev-vdW-DF2": 200.0, "r²SCAN+rVV10": 150.0, "optB88-vdW": 200.0, "RPBE": 100.0}], "agreement": {"margin": 25.0, "all methods but RPBE": {"on_each_member's_sign": {"agree": 3, "disagree": 0}, "on_each_pair's_order": {"agree": 2, "disagree": 0, "too_close_to_tell": 1}}, "all methods": {"on_each_member's_sign": {"agree": 1, "disagree": 0, "too_close_to_tell": 2}, "on_each_pair's_order": {"agree": 1, "disagree": 0, "too_close_to_tell": 2}}, "r²SCAN+rVV10 against rev-vdW-DF2": {"on_each_member's_sign": {"agree": 3, "disagree": 0}, "on_each_pair's_order": {"agree": 2, "disagree": 0, "too_close_to_tell": 1}, "mean_difference": -33.3, "mean_absolute_difference_as_percent_of_the_mean_size": 22.2, "mean_absolute_difference_in_changes_between_members_as_percent_of_their_mean_size": 40.0}, "optB88-vdW against rev-vdW-DF2": {"on_each_member's_sign": {"agree": 3, "disagree": 0}, "on_each_pair's_order": {"agree": 2, "disagree": 0, "too_close_to_tell": 1}, "mean_difference": 16.7, "mean_absolute_difference_as_percent_of_the_mean_size": 11.1, "mean_absolute_difference_in_changes_between_members_as_percent_of_their_mean_size": 20.0}, "RPBE against rev-vdW-DF2": {"on_each_member's_sign": {"agree": 1, "disagree": 0, "too_close_to_tell": 2}, "on_each_pair's_order": {"agree": 1, "disagree": 0, "too_close_to_tell": 2}, "mean_difference": -117.0, "mean_absolute_difference_as_percent_of_the_mean_size": 77.8, "mean_absolute_difference_in_changes_between_members_as_percent_of_their_mean_size": 80.0}}}]}